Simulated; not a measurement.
{"formula": "MgGa4O7", "space_group": "C2/c", "property": "dielectric response", "method": {"name": "r²SCAN perturbation theory, at 0 K", "program": "dft", "known_error": "In our tests against measurements, in r²SCAN, electronic permittivities of main-group and closed-shell compounds were typically 4% too high (65 crystals), and static ones under 20 were 4% off (85, mostly measured at room temperature)."}, "notes": ["The indices and the reflectance, at normal incidence, hold well below the gap and above the vibrations, and the polarisability is by Clausius and Mossotti's relation. A single permittivity is a mean over directions, and the single index and the reflectance follow from the mean electronic permittivity. The principal indices are listed lowest first, and the birefringence is their spread.", "Tensors have x along a and y in the plane of a and b, and a Born tensor is that of the atom at its site's listed position, with a row for each direction of the field. An element's sites are numbered in the structure's order.", "The listed frequencies are harmonic, at Γ and transverse, with each degenerate set given once. Stability away from Γ wasn't calculated.", "The remaining notes are on the crystal's structure and ground state.", "The gap in r²SCAN is typically 20 to 30% too narrow, by our tests."], "values": {"static_permittivity": 13.5, "electronic_permittivity": 3.22, "ionic_permittivity": 10.3, "refractive_index": 1.79, "principal_refractive_indices": [1.771, 1.788, 1.819], "birefringence": 0.048, "reflectance_below_the_gap": 0.081, "electronic_polarisability_Å3_per_formula_unit": 14.9, "static_permittivity_tensor": [[10.8, 0, 6.7], [0, 6.42, 0], [6.7, 0, 23.2]], "electronic_permittivity_tensor": [[3.14, 0, 0.02], [0, 3.2, 0], [0.02, 0, 3.31]], "born_charges_e": [{"site": "Mg", "mean": 2.13, "tensor": [[1.95, 0, 0.05], [0, 2.18, 0], [0.07, 0, 2.26]]}, {"site": "Ga1", "mean": 2.82, "tensor": [[2.74, -0.05, 0.02], [0.12, 2.73, 0.08], [0.04, -0.22, 3.0]]}, {"site": "Ga2", "mean": 2.78, "tensor": [[2.74, -0.23, 0.08], [-0.1, 2.69, -0.39], [0.08, 0.19, 2.9]]}, {"site": "O1", "mean": -2.03, "tensor": [[-2.32, 0, -0.09], [0, -1.79, 0], [-0.11, 0, -1.99]]}, {"site": "O2", "mean": -1.84, "tensor": [[-1.27, 0.14, -0.19], [0.03, -2.45, 0.2], [-0.19, 0.13, -1.79]]}, {"site": "O3", "mean": -1.87, "tensor": [[-1.73, 0.19, 0.32], [0.17, -1.75, 0.32], [0.3, 0.35, -2.14]]}, {"site": "O4", "mean": -1.94, "tensor": [[-2.29, 0.4, -0.21], [0.3, -1.42, -0.21], [-0.21, -0.24, -2.11]]}], "infrared_active_frequencies_cm-1": [78, 131, 143, 158, 173, 185, 200, 203, 228, 243, 250, 274, 276, 288, 289, 328, 359, 363, 376, 503, 528, 565, 570, 599, 626, 634, 651, 657, 680, 717, 740, 762, 784], "permittivity_that_each_adds": [5.86, 0.48, 0.0, 0.03, 0.28, 0.02, 0.65, 0.01, 0.0, 0.09, 0.37, 0.0, 0.21, 0.25, 0.01, 0.11, 0.03, 0.0, 0.07, 0.08, 0.47, 0.34, 0.41, 0.06, 0.14, 0.03, 0.0, 0.09, 0.01, 0.05, 0.01, 0.07, 0.0], "other_optical_frequencies_cm-1": [90, 103, 113, 120, 132, 138, 141, 148, 187, 219, 219, 249, 251, 276, 280, 302, 320, 342, 367, 373, 389, 404, 519, 547, 556, 587, 594, 600, 631, 651, 659, 685, 694, 719, 758, 797], "highest_polar_longitudinal_frequency_cm-1": 824}, "structure": {"cell": {"a": 12.581, "b": 8.856, "c": 5.471, "beta": 104.97}, "sites": [["Mg", "4e", 0, 0.2194, 0.25], ["Ga", "8f", 0.1212, 0.4359, 0.7133], ["Ga", "8f", 0.1465, 0.0836, 0.8319], ["O", "4e", 0, 0.4541, 0.25], ["O", "8f", 0.1014, 0.2414, 0.6141], ["O", "8f", 0.1053, 0.0849, 0.1302], ["O", "8f", 0.1994, 0.4364, 0.0553]], "relaxed_in": "r²SCAN", "starting_structure": "a guess, made by putting other elements into another crystal's structure, and relaxing or resizing it with learned potentials"}, "ground_state": {"method": "r²SCAN", "program": "dft", "energy_above_hull_meV_per_atom": 41, "magnetic_order": "none"}, "notes_on_the_results": {"notes": ["Of the 10.3 that the ions add to the mean permittivity, 5.87 comes from the vibration at 78 cm⁻¹ (kinetic energy 54% O and 45% Ga). The polar vibrations' mean frequency, weighted by what each adds and taken over inverse squares, is 100 cm⁻¹.", "The lowest optical vibration's kinetic energy is 54% O and 45% Ga, and the highest one's 91% O.", "The structure's symmetry forbids piezoelectricity."]}, "run_times": {"this_property": ["r²SCAN DFPT Γ-point phonons, permittivity and Born charges with their ground state (24 atoms, 36 k-points, further k-points of its own for the field's response): 65 s on 16 vCPUs (AMD EPYC)."]}}